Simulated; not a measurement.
{"property": "segregation of a dopant, solute or vacancy to a planar fault", "host": "ZrN", "host_structure": "rock-salt", "fault": "coherent twin boundary through the cations on (1 1 1)", "guest": "Pt on a site of Zr", "series": ["Guests on sites of Zr at the coherent twin boundary through the cations on (1 1 1) in rock-salt ZrN"], "definition": "A segregation energy is that of the cell with the guest at a site, less that with it at the reference, 8.0 Å from the fault's middle. A negative one means that the fault binds the guest. The crystal is mirrored across the boundary.", "method": "r²SCAN, with plane waves and PAW, in a fixed periodic cell of 252 sites, in which the faults lie 19 Å apart and the guest 9.7 Å from its images. The learned potential PET-MAD, which knows no charge, relaxed 12 starts, with the guest or its neighbours pushed off each site. r²SCAN relaxed every atom, from each ideal site and from a form off it, keeping each start's symmetry. The plane waves faded out smoothly about a cutoff of 570 eV, with Gaussian smearing of 0.2 eV, and energies are taken to zero width. It was relaxed on 3×3×1 k-points, and its energy is on 8×8×2. The DFT code's search for lower electronic states ran on each final structure, on the coarser mesh, and included magnetic ones. PBEsol and RPBE repeated the main sites as single points on r²SCAN's structures, at 480 and 480 eV. The structures were scaled by 0.993 for PBEsol and 1.007 for RPBE, which brings the pure host to that functional's own volume. There is no spin–orbit coupling, and no vibration or temperature. Neighbours are listed out to 2.80 Å, or to 1.22 times the nearest one's distance if that is more. The guest was also pushed 0.3 Å and relaxed again, at the twin's own site along the normal and both ways in the plane, and at the farthest site along the normal.", "known_errors": "These segregation energies haven't been checked against measurements. Wider or longer cells, or denser k-meshes, moved the energies of ten substitutional solutes in nonmagnetic elemental metals by 0.005 eV (5%) on average, and at most by 0.02. Larger cells weren't tried in compounds. A search with three times the starts and no symmetry changed one of 13 cases drawn at random, none of them an interstitial, by over 0.01 eV. That was Ni in TiN, by 0.06, which can leave its site in several directions. A metal's expansion is an estimate, corrected by the finer mesh's stress and a guessed stiffness, and can differ by 0.05 Å from its relaxed structure's.", "doubts": ["Some of these results are doubtful; see the notes after them."], "segregation_energy_on_the_site_nearest_the_fault's_middle_eV": {"r2SCAN": 0.155, "PBEsol": -0.203, "RPBE": -0.033}, "agreement": "The methods disagree on the sign. They span 0.358, or 275% of their mean size.", "sites": [{"height_ang": 0.0, "segregation_energy_eV": {"r2SCAN": 0.155, "PBEsol": -0.203, "RPBE": -0.033}, "r2SCAN": {"without_the_guest": {"neighbours_ang": "6 N at 2.339", "bader_charge_e": 1.74}, "neighbours_ang": "3 N at 2.194, 3 Zr at 2.774", "move_off_the_site_ang": 0.65, "bader_charge_e": -0.23, "segregation_on_the_coarser_mesh_eV": 0.017}}, {"height_ang": -2.68, "segregation_energy_eV": {"r2SCAN": 0.212, "PBEsol": 0.134, "RPBE": 0.151}, "r2SCAN": {"without_the_guest": {"neighbours_ang": "3 N at 2.266, 3 N at 2.285", "bader_charge_e": 2.06}, "neighbours_ang": "2 N at 2.070, 1 N at 2.557, 1 Zr at 2.588, 1 N at 2.623", "move_off_the_site_ang": 0.8, "bader_charge_e": -0.13, "segregation_on_the_coarser_mesh_eV": 0.239}}, {"height_ang": -5.34, "segregation_energy_eV": {"r2SCAN": -0.108}, "r2SCAN": {"without_the_guest": {"neighbours_ang": "3 N at 2.289, 3 N at 2.311", "bader_charge_e": 1.95}, "neighbours_ang": "3 N at 2.185, 3 Zr at 2.723", "move_off_the_site_ang": 0.74, "bader_charge_e": -0.15, "segregation_on_the_coarser_mesh_eV": -0.179}}, {"height_ang": -7.97, "role": "the reference", "stands_at_eV": 0.0, "r2SCAN": {"without_the_guest": {"neighbours_ang": "3 N at 2.286, 3 N at 2.297", "bader_charge_e": 1.98}, "neighbours_ang": "2 N at 2.066, 1 N at 2.593, 1 Zr at 2.597, 1 N at 2.610", "move_off_the_site_ang": 0.8, "bader_charge_e": -0.15}}], "change_in_the_fault's_energy_for_each_percent_of_those_sites_mJ_per_m2": {"about": "It's an estimate for dilute guests spread at random, with no segregation. One part sums the energies on the 3 atomic planes of Zr nearest the fault, and is uncertain by about 5.7, from the reference alone. The other is from the fault's own stress, as each per cent changes the lattice by +0.071%, taken as alike along all axes.", "r2SCAN": 14.0, "its_parts": {"from_the_sites": 10.2, "from_the_lattice": 3.8}}, "relaxation_volume_at_the_reference_from_the_cell's_pressure_r2SCAN_ang3": 5.2, "clean_fault_r2SCAN": {"energy_mJ_per_m2": 43.8, "expansion_along_the_normal_ang": 0.08, "volume_for_each_site_ang3": 12.1}, "perfect_crystal_r2SCAN": {"space_group": "Fm-3m (225)", "unstrained_cell_to_which_the_indices_refer": {"a_ang": 4.586, "b_ang": 4.586, "c_ang": 4.586, "alpha": 90.0, "beta": 90.0, "gamma": 90.0}, "bulk_modulus_at_fixed_shape_and_sites_GPa": 262}, "structures_r2SCAN": {"about": "The atoms are those nearest the guest, in Å from it, with z along the fault's normal.", "cell_ang": [[9.729, 0.0, 0.0], [-4.864, 8.425, 0.0], [0.0, 0.0, 37.212]], "at_a_height_of_0.0_ang": ["Pt 0.000 0.000 0.000", "N -1.782 -1.029 0.760", "N 0.000 2.058 0.760", "N 1.782 -1.029 0.760", "Zr 1.629 0.941 2.038", "Zr 0.000 -1.881 2.038", "Zr -1.629 0.941 2.038", "N -1.711 -0.988 -2.136", "N 0.000 1.976 -2.136", "N 1.711 -0.988 -2.136", "Zr 1.585 2.811 -0.675", "Zr -1.642 -2.778 -0.675", "Zr 3.227 -0.033 -0.675", "Zr 1.642 -2.778 -0.675", "Zr -3.227 -0.033 -0.675", "Zr -1.585 2.811 -0.675", "N 0.000 0.000 3.348", "Zr 1.588 0.917 -3.303", "Zr 0.000 -1.833 -3.303", "Zr -1.588 0.917 -3.303", "N 3.220 1.859 0.738", "N 0.000 -3.719 0.738", "N -3.220 1.859 0.738"], "at_the_reference": ["Pt 0.000 0.000 0.000", "N -1.860 -0.530 -0.725", "N 1.860 -0.530 -0.725", "N 0.000 2.494 -0.708", "Zr 0.000 -1.510 -2.113", "N 0.000 -1.509 2.130", "Zr 1.597 1.388 -1.979", "Zr -1.597 1.388 -1.979", "Zr -1.592 -2.332 0.679", "Zr 1.592 -2.332 0.679", "N 1.684 1.448 2.066", "N -1.684 1.448 2.066", "Zr 3.200 0.478 0.705", "Zr -3.200 0.478 0.705", "N 0.000 0.434 -3.334", "N 0.000 -3.312 -0.683", "Zr 1.593 3.214 0.677", "Zr -1.594 3.214 0.677", "Zr -1.597 -0.452 3.255", "Zr 1.597 -0.452 3.255", "Zr 0.000 2.295 3.250", "N 3.236 2.314 -0.667", "N -3.236 2.314 -0.667", "N 3.237 -1.420 1.969", "N -3.237 -1.420 1.969", "Zr 3.273 -1.448 -2.059", "Zr -3.273 -1.448 -2.059"]}, "notes_on_the_results": {"doubts": ["The two farthest sites differ by 0.108 eV, or 51% of the largest energy near the fault, so the reference is that uncertain.", "The guest lies 0.8 Å off its site at the reference, and not every direction was tried at each site. "]}, "run_times": ["r²SCAN relaxation of the perfect crystal, in the DFT code (2 atoms): 22 s on 8 vCPUs (AMD EPYC).", "a search of a boundary's structures on the learned potential PET-MAD (28 atoms): 44 s on 16 vCPUs (Intel Xeon).", "r²SCAN relaxation of a fault, with single points of it and of the perfect crystal, in the DFT code (28 atoms): 509 s on 16 vCPUs (AMD EPYC).", "a search of a guest's sites and forms on the learned potential PET-MAD (252 atoms): 106 s on 16 vCPUs (Intel Xeon).", "r²SCAN runs of the wide cell without a guest, in the DFT code, 2 runs (252 atoms): 209 to 936 s each on 16 vCPUs (AMD EPYC).", "r²SCAN relaxation and single point of a guest at one site, in the DFT code, 12 runs (252 atoms): 85 to 147 s each on one H100.", "PBEsol search for the perfect crystal's volume, in the DFT code (2 atoms): 23 s on 8 vCPUs (Intel Xeon).", "PBEsol single points on r²SCAN's structures, in the DFT code, 3 runs (252 atoms): 47 to 52 s each on one H100.", "RPBE search for the perfect crystal's volume, in the DFT code (2 atoms): 23 s on 8 vCPUs (Intel Xeon).", "RPBE single points on r²SCAN's structures, in the DFT code, 2 runs (252 atoms): 49 to 60 s each on one H100.", "RPBE single points on r²SCAN's structures, in the DFT code (252 atoms): 2,013 s on 16 vCPUs (AMD EPYC)."]}